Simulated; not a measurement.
{"material": "R-3 ZnTiO₃(10-14) on Cmcm MgTi₂O₅(001)", "family": "junctions of semiconductors and insulators", "design": {"substrate": "MgTi2O5", "film": "ZnTiO3", "fit": 1}, "method": "One abrupt interface between two stoichiometric slabs in vacuum, at 0 K, with the film strained to the substrate. Indices are on the axes of each space group's standard setting. Each crystal was relaxed beforehand in r²SCAN+rVV10 in VASP. The learned potential PET-MAD ranked its faces and endings, and with D3 chose the arrangement, and but for magnetic metals and some other magnets set the film's thinning and inner displacements and each slab's far face, which DFT holds as they are. r²SCAN+rVV10 in our DFT code (PAW, 480 eV, dipole correction) relaxed up to 6 Å on each side of the interface, and the same atoms of each slab alone, for up to three pairs of endings. The values are those of the pair with the highest work of separation less the cost of its two cuts, which is the potential's less what the bare slabs gain in DFT. Band edges are those of the unstrained bulk crystals in HSE06, plus any spin–orbit shift from r²SCAN in VASP, lined up by the atoms' potentials in each slab's middle, and followed to the interface along any field there.", "check_against_measurements": {"summary": "The valence offsets were compared with published measurements on 103 pairs, whatever face was measured, and the conduction offsets on 40, many of them derived from measured gaps. They were 0.91 and 0.93 eV off (root mean square). Half of the valence offsets were within 0.38 eV, but 19 missed by over 1 eV, and the worst by 3.9 eV. Sorted afterwards, those with a face that is said to be made neutral by a partly filled plane, or with a warning of a field, did no better than predicting no change, and those with a gap of over 6 eV were about 1.2 eV off. The work and the dipole are unchecked. About a fifth of the library was added after this comparison: most of its magnets, ordered alloys and semimetals, every crystal of over 24 atoms, and those with Pr, Nd or a noble gas.", "properties": {"valence offset": {"bar": "missed, with a mean error in a change of 0.92 eV, against a bar of 0.35 and 1.76 for predicting no change", "least_change_taken_as_resolved": "0.95 eV"}, "conduction offset": {"bar": "missed, with a mean error in a change of 0.70 eV, against a bar of 0.35 and 1.42 for predicting no change", "least_change_taken_as_resolved": "0.95 eV"}}}, "known_limit": "Our DFT code often warns that a k-mesh, which is shifted off Γ, lacks the crystal's symmetry. For 107 bulk crystals with that warning, the HSE06 gaps were within 0.1 eV of VASP's. Its effect on the slabs is untested.", "warnings": ["Nothing tests how far the two crystals would react in time, or whether this interface could be grown. Other faces, endings or oxygen contents can give very different values."], "caution": "Some of these results are doubtful; see the notes after them.", "substrate": {"formula": "MgTi2O5", "space_group": "Cmcm", "lattice_lengths_A": [3.732, 9.705, 9.969], "face": "(001)", "cells_in_the_ending": 1, "outer_planes_before_relaxing": "O, TiO at 0.5 Å, TiO at 1.8 Å, O at 2.3 Å", "on_the_relaxed_bare_face": "each element's outermost atom lies at a depth of 0.0 Å for O, 0.7 Å for Ti and 3.6 Å for Mg", "hse06_gap_eV": 4.45, "r2scan_rvv10_gap_without_spin_orbit_coupling_eV": 3.23, "spin_orbit_coupling_included": false, "bare_ionisation_energy_eV": 8.08, "bare_electron_affinity_eV": 3.63}, "film": {"formula": "ZnTiO3", "space_group": "R-3", "lattice_lengths_A": [5.069, 5.069, 13.822], "face": "(10-14)", "cells_in_the_ending": 1, "outer_planes_before_relaxing": "O, O₂ at 0.7 Å, ZnTi at 1.1 Å, ZnTi at 1.5 Å (the cut goes through a plane of O₂, and leaves it partly filled, with O)", "on_the_relaxed_bare_face": "each element's outermost atom lies at a depth of 0.0 Å for O, 1.0 Å for Ti and 1.1 Å for Zn", "note": "The lattice lengths are the unstrained crystal's, and the bare levels the strained film's.", "hse06_gap_eV": 4.76, "r2scan_rvv10_gap_without_spin_orbit_coupling_eV": 3.45, "spin_orbit_coupling_included": true, "bare_ionisation_energy_eV": 8.38, "bare_electron_affinity_eV": 3.62}, "fit": "2 cells of ZnTiO₃(10-14) on 4 of MgTi₂O₅(001), with [20-2-1] along [100], in 72.4 Å² and 268 atoms; the film is strained by +0.2% and −4.3% in the plane and +2.0% along its normal", "values": {"valence_offset_eV": 0.21, "conduction_offset_eV": 0.52, "work_of_separation_J_per_m2": 1.1, "shortest_distance_across_A": 1.92, "interface_dipole_eV": 0.51, "alignment": "staggered (type II), with the lower conduction edge in MgTi₂O₅ and the higher valence edge in ZnTiO₃"}, "standard_errors": {"valence_offset_eV": 0.27, "conduction_offset_eV": 0.27, "interface_dipole_eV": 0.64, "shortest_distance_across_A": 0.03}, "definitions": {"valence_offset_eV": "The film's valence edge less the substrate's.", "conduction_offset_eV": "The film's conduction edge less the substrate's.", "work_of_separation_J_per_m2": "The energy to part the interface into two relaxed slabs, with the film still strained.", "shortest_distance_across_A": "The shortest distance between an atom of the substrate and one of the film.", "interface_dipole_eV": "How far joining raises the film's levels against the substrate's, from where a common vacuum level puts them.", "standard_errors": "Rough allowances for tied endings, a field in a slab, charge in r²SCAN's bands or a semimetal's gap on the k-mesh. They aren't statistical, and leave out the method's own error."}, "search": ["the learned potential PET-MAD, with D3's dispersion, relaxed 32 placings of 2 pairs of endings, and has a work of separation of 1.19 J/m² for this one", "MgTi₂O₅ ends, before relaxing and in one cell of its face, in O, TiO at 0.5 Å, TiO at 1.8 Å, O at 2.3 Å", "ZnTiO₃ ends, before relaxing and in one cell of its face, in O, O₂ at 0.7 Å, ZnTi at 1.1 Å, ZnTi at 1.5 Å (the cut goes through a plane of O₂, and leaves it partly filled, with O)"], "other_endings": ["in the same DFT with MgTi₂O₅ ending in MgO, O at 1.4 Å, TiO at 1.8 Å, which ranks 0.01 J/m² behind: valence offset −0.33 eV, conduction offset −0.02 eV, dipole +1.80 eV and work of separation 1.09 J/m², with a bare ionisation energy of 6.25 eV for MgTi₂O₅ and Ti–O nearest across (its joined cell's furthest atom, of O, moved 1.07 Å)", "another pair of endings ties with the first, in this ranking or in the potential's alone, so its values could have come first"], "bonding": "shortest distance across 1.92 Å (O–Ti, the film's atom first); contacts within 1.17 times their covalent radii and 0.7 Å of both atoms' shortest: O–Ti 4.1 per nm² at 1.92–1.96 Å, Zn–O 2.8 per nm² at 2.01–2.10 Å, Ti–O 2.8 per nm² at 2.05–2.08 Å", "structure": {"cell_A": [[-7.463, 0.0, 0.0], [0.0, -9.705, 0.0], [0.0, 0.0, 51.84]], "symbols": "Mg O O Ti O O Ti O Mg O O Ti O O Ti O Mg O O Ti O O Ti O Mg O O Ti O O Ti O Mg O O Ti O O Ti O Mg O O Ti O O Ti O Mg O O Ti O O Ti O Mg O O Ti O O Ti O Mg O O Ti O O Ti O Mg O O Ti O O Ti O Mg O O Ti O O Ti O Mg O O Ti O O Ti O Mg O O Ti O O Ti O Mg O O Ti O O Ti O Mg O O Ti O O Ti O Mg O O Ti O O Ti O O O O Ti Zn Zn Ti O O O O O O Ti Zn Zn Ti O O O O O O Ti Zn Zn Ti O O O O O O Ti Zn Zn Ti O O O O O O Ti Zn Zn Ti O O O O O O Ti Zn Zn Ti O O O O O O Ti Zn Zn Ti O O O O O O Ti Zn Zn Ti O O O O O O Ti Zn Zn Ti O O O O O O Ti Zn Zn Ti O O O O O O Ti Zn Zn Ti O O O O O O Ti Zn Zn Ti O O O O O O Ti Zn Zn Ti O O O O O O Ti Zn Zn Ti O O O", "substrate_atoms": 128, "positions_from_the_learned_potential_A": [[-1.87, -2.83, 6.71], [-3.73, -2.23, 6.59], [-1.87, -4.42, 7.81], [-3.73, -1.31, 8.28], [-1.87, -1.78, 8.44], [-3.73, -3.07, 9.62], [-1.86, -3.59, 9.68], [-3.73, -0.45, 10.13], [-3.73, -1.91, 11.49], [-1.87, -2.74, 11.49], [-3.73, -0.46, 12.85], [-1.87, -3.56, 13.31], [-3.73, -3.04, 13.36], [-1.87, -1.81, 14.6], [-3.73, -1.29, 14.65], [-1.87, -4.4, 15.11], [-1.87, -2.95, 16.47], [-3.73, -2.12, 16.47], [-1.87, -4.4, 17.83], [-3.73, -1.29, 18.3], [-1.87, -1.81, 18.34], [-3.73, -3.04, 19.59], [-1.87, -3.56, 19.63], [-3.73, -0.46, 20.1], [-3.68, -1.96, 21.45], [-1.82, -2.77, 21.47], [-3.63, -0.5, 22.78], [-1.78, -3.62, 23.4], [-3.67, -3.12, 23.36], [-1.79, -1.83, 24.54], [-3.72, -1.38, 24.51], [-1.43, -4.55, 25.06], [-0.0, -7.68, 6.71], [-1.86, -7.08, 6.59], [-0.0, -9.27, 7.81], [-1.87, -6.17, 8.28], [-0.0, -6.63, 8.44], [-1.87, -7.93, 9.62], [-7.46, -8.44, 9.68], [-1.87, -5.31, 10.13], [-1.87, -6.76, 11.49], [-7.46, -7.59, 11.49], [-1.87, -5.31, 12.85], [-7.46, -8.41, 13.31], [-1.87, -7.9, 13.36], [-0.0, -6.66, 14.6], [-1.87, -6.15, 14.65], [-0.0, -9.25, 15.11], [-0.0, -7.8, 16.47], [-1.87, -6.97, 16.47], [-0.0, -9.25, 17.83], [-1.87, -6.15, 18.3], [-0.0, -6.66, 18.34], [-1.87, -7.9, 19.59], [-7.46, -8.41, 19.63], [-1.87, -5.31, 20.1], [-1.97, -6.72, 21.44], [-0.05, -7.49, 21.44], [-1.94, -5.33, 22.82], [-0.05, -8.22, 23.15], [-1.93, -7.97, 23.29], [-0.09, -6.91, 24.59], [-1.91, -6.24, 24.58], [-7.36, -0.16, 25.94], [-5.6, -2.83, 6.71], [-7.46, -2.23, 6.59], [-5.6, -4.42, 7.81], [-0.0, -1.31, 8.28], [-5.6, -1.78, 8.44], [-0.0, -3.07, 9.62], [-5.6, -3.59, 9.68], [-7.46, -0.45, 10.13], [0.0, -1.91, 11.49], [-5.6, -2.74, 11.49], [0.0, -0.46, 12.85], [-5.6, -3.56, 13.31], [-0.0, -3.04, 13.36], [-5.6, -1.81, 14.6], [-0.0, -1.29, 14.65], [-5.6, -4.4, 15.11], [-5.6, -2.95, 16.47], [-0.0, -2.12, 16.47], [-5.6, -4.4, 17.83], [-0.0, -1.29, 18.3], [-5.6, -1.81, 18.34], [-0.0, -3.04, 19.59], [-5.6, -3.56, 19.63], [0.0, -0.46, 20.1], [-7.45, -1.9, 21.51], [-5.56, -2.78, 21.5], [-0.02, -0.35, 23.02], [-5.56, -3.59, 23.34], [-7.41, -3.04, 23.33], [-5.58, -1.86, 24.42], [-7.44, -1.33, 24.57], [-5.26, -4.57, 25.24], [-3.73, -7.68, 6.71], [-5.6, -7.08, 6.59], [-3.73, -9.27, 7.81], [-5.6, -6.17, 8.28], [-3.73, -6.63, 8.44], [-5.6, -7.93, 9.62], [-3.73, -8.44, 9.68], [-5.6, -5.31, 10.13], [-5.6, -6.76, 11.49], [-3.73, -7.59, 11.49], [-5.6, -5.31, 12.85], [-3.73, -8.41, 13.31], [-5.6, -7.9, 13.36], [-3.73, -6.66, 14.6], [-5.6, -6.15, 14.65], [-3.73, -9.25, 15.11], [-3.73, -7.8, 16.47], [-5.6, -6.97, 16.47], [-3.73, -9.25, 17.83], [-5.6, -6.15, 18.3], [-3.73, -6.66, 18.34], [-5.6, -7.9, 19.59], [-3.73, -8.41, 19.63], [-5.6, -5.31, 20.1], [-5.59, -6.69, 21.49], [-3.78, -7.59, 21.42], [-5.88, -5.31, 22.92], [-3.8, -8.45, 23.26], [-5.66, -7.97, 23.23], [-3.83, -6.61, 24.11], [-5.55, -6.28, 24.64], [-4.01, -9.28, 25.02], [-5.39, -2.82, 45.25], [-2.67, -1.95, 44.58], [-6.5, -5.44, 44.56], [-4.46, -6.38, 44.29], [-0.75, -6.23, 44.1], [-2.43, -3.68, 43.65], [-6.02, -3.84, 43.9], [-4.14, -4.61, 43.68], [-0.34, -3.18, 43.5], [-5.02, -2.3, 42.73], [-1.48, -5.26, 42.52], [-6.23, -4.45, 41.84], [-2.41, -2.96, 41.72], [-0.45, -3.78, 41.52], [-4.25, -3.74, 41.43], [-5.78, -6.22, 41.1], [-2.04, -6.17, 40.98], [-0.13, -2.13, 40.77], [-3.74, -5.49, 40.68], [-1.07, -4.67, 39.97], [-4.91, -2.83, 39.77], [-2.26, -1.99, 39.06], [-5.87, -5.37, 39.02], [-3.97, -6.19, 38.74], [-0.21, -6.15, 38.68], [-1.8, -3.77, 38.3], [-5.5, -3.73, 38.24], [-3.6, -4.55, 37.96], [-7.21, -3.07, 37.92], [-4.56, -2.23, 37.21], [-0.9, -5.26, 37.0], [-5.72, -4.42, 36.29], [-1.86, -2.94, 36.25], [-7.43, -3.76, 35.97], [-3.66, -3.73, 35.91], [-5.26, -6.19, 35.53], [-1.49, -6.16, 35.47], [-7.06, -2.13, 35.19], [-3.2, -5.5, 35.15], [-0.55, -4.66, 34.44], [-4.36, -2.83, 34.23], [-1.71, -1.99, 33.52], [-5.32, -5.37, 33.48], [-3.42, -6.19, 33.21], [-7.12, -6.15, 33.14], [-1.25, -3.77, 32.76], [-4.95, -3.73, 32.7], [-3.05, -4.55, 32.42], [-6.66, -3.07, 32.38], [-4.01, -2.25, 31.69], [-0.33, -5.24, 31.49], [-5.17, -4.41, 30.75], [-1.36, -2.94, 30.71], [-6.89, -3.73, 30.43], [-3.17, -3.68, 30.28], [-4.67, -6.18, 30.04], [-0.89, -6.16, 29.98], [-6.59, -2.07, 29.69], [-2.61, -5.51, 29.71], [-7.46, -4.64, 28.93], [-4.09, -2.72, 28.73], [-1.29, -1.98, 28.04], [-4.79, -5.29, 27.94], [-2.81, -6.03, 27.77], [-6.46, -6.32, 27.79], [-0.79, -3.73, 27.21], [-4.73, -3.67, 27.05], [-2.62, -4.36, 27.23], [-6.43, -2.99, 26.94], [-3.72, -2.21, 26.25], [-5.39, -7.67, 45.25], [-2.67, -6.81, 44.58], [-6.5, -0.59, 44.56], [-4.46, -1.52, 44.29], [-0.75, -1.37, 44.1], [-2.43, -8.53, 43.65], [-6.02, -8.69, 43.9], [-4.14, -9.47, 43.68], [-0.34, -8.03, 43.5], [-5.02, -7.15, 42.73], [-1.48, -0.4, 42.52], [-6.23, -9.3, 41.84], [-2.41, -7.82, 41.72], [-0.45, -8.64, 41.52], [-4.25, -8.6, 41.43], [-5.78, -1.37, 41.1], [-2.04, -1.31, 40.98], [-0.13, -6.99, 40.77], [-3.74, -0.64, 40.68], [-1.07, -9.53, 39.97], [-4.91, -7.68, 39.77], [-2.26, -6.84, 39.06], [-5.87, -0.51, 39.02], [-3.97, -1.33, 38.74], [-0.21, -1.3, 38.68], [-1.8, -8.62, 38.3], [-5.5, -8.59, 38.24], [-3.6, -9.41, 37.96], [-7.21, -7.93, 37.92], [-4.56, -7.09, 37.21], [-0.9, -0.41, 37.0], [-5.72, -9.27, 36.29], [-1.86, -7.79, 36.25], [-7.43, -8.61, 35.97], [-3.66, -8.58, 35.91], [-5.26, -1.34, 35.53], [-1.49, -1.31, 35.47], [-7.06, -6.98, 35.19], [-3.2, -0.65, 35.15], [-0.55, -9.51, 34.44], [-4.36, -7.68, 34.23], [-1.71, -6.84, 33.52], [-5.32, -0.51, 33.48], [-3.42, -1.33, 33.21], [-7.12, -1.3, 33.14], [-1.25, -8.62, 32.76], [-4.95, -8.59, 32.7], [-3.05, -9.41, 32.42], [-6.66, -7.93, 32.38], [-3.99, -7.1, 31.67], [-0.37, -0.4, 31.47], [-5.17, -9.28, 30.74], [-1.31, -7.8, 30.69], [-6.89, -8.64, 30.44], [-3.15, -8.53, 30.28], [-4.78, -1.36, 30.09], [-1.0, -1.31, 29.94], [-6.45, -6.98, 29.72], [-2.74, -0.64, 29.67], [-0.03, -9.47, 28.89], [-3.79, -7.6, 28.58], [-0.95, -6.79, 27.99], [-4.86, -0.25, 27.74], [-3.0, -1.35, 27.79], [-6.6, -1.15, 27.61], [-0.79, -8.58, 27.16], [-4.16, -8.51, 26.91], [-2.48, -9.45, 27.06], [-5.57, -7.31, 26.31], [-2.7, -6.98, 26.18]], "relaxed_positions_A": [[-1.87, -2.83, 6.71], [-3.73, -2.23, 6.59], [-1.87, -4.42, 7.81], [-3.73, -1.31, 8.28], [-1.87, -1.78, 8.44], [-3.73, -3.07, 9.62], [-1.86, -3.59, 9.68], [-3.73, -0.45, 10.13], [-3.73, -1.91, 11.49], [-1.87, -2.74, 11.49], [-3.73, -0.46, 12.85], [-1.87, -3.56, 13.31], [-3.73, -3.04, 13.36], [-1.87, -1.81, 14.6], [-3.73, -1.29, 14.65], [-1.87, -4.4, 15.11], [-1.87, -2.95, 16.47], [-3.73, -2.12, 16.47], [-1.87, -4.4, 17.83], [-3.73, -1.29, 18.3], [-1.87, -1.81, 18.34], [-3.73, -3.04, 19.59], [-1.87, -3.56, 19.63], [-3.73, -0.46, 20.1], [-3.68, -1.96, 21.45], [-1.83, -2.78, 21.45], [-3.64, -0.5, 22.78], [-1.79, -3.62, 23.39], [-3.68, -3.12, 23.35], [-1.8, -1.83, 24.53], [-3.72, -1.39, 24.51], [-1.44, -4.54, 25.04], [-0.0, -7.68, 6.71], [-1.86, -7.08, 6.59], [-0.0, -9.27, 7.81], [-1.87, -6.17, 8.28], [-0.0, -6.63, 8.44], [-1.87, -7.93, 9.62], [-7.46, -8.44, 9.68], [-1.87, -5.31, 10.13], [-1.87, -6.76, 11.49], [-7.46, -7.59, 11.49], [-1.87, -5.31, 12.85], [-7.46, -8.41, 13.31], [-1.87, -7.9, 13.36], [0.0, -6.66, 14.6], [-1.87, -6.15, 14.65], [0.0, -9.25, 15.11], [0.0, -7.8, 16.47], [-1.87, -6.97, 16.47], [0.0, -9.25, 17.83], [-1.87, -6.15, 18.3], [0.0, -6.66, 18.34], [-1.87, -7.9, 19.59], [-7.46, -8.41, 19.63], [-1.87, -5.31, 20.1], [-1.96, -6.73, 21.44], [-0.05, -7.51, 21.44], [-1.95, -5.33, 22.81], [-0.05, -8.23, 23.16], [-1.92, -7.97, 23.29], [-0.08, -6.9, 24.57], [-1.9, -6.24, 24.56], [-7.36, -0.15, 25.93], [-5.6, -2.83, 6.71], [-7.46, -2.23, 6.59], [-5.6, -4.42, 7.81], [-0.0, -1.31, 8.28], [-5.6, -1.78, 8.44], [-0.0, -3.07, 9.62], [-5.6, -3.59, 9.68], [-7.46, -0.45, 10.13], [0.0, -1.91, 11.49], [-5.6, -2.74, 11.49], [0.0, -0.46, 12.85], [-5.6, -3.56, 13.31], [0.0, -3.04, 13.36], [-5.6, -1.81, 14.6], [0.0, -1.29, 14.65], [-5.6, -4.4, 15.11], [-5.6, -2.95, 16.47], [0.0, -2.12, 16.47], [-5.6, -4.4, 17.83], [0.0, -1.29, 18.3], [-5.6, -1.81, 18.34], [0.0, -3.04, 19.59], [-5.6, -3.56, 19.63], [0.0, -0.46, 20.1], [-7.45, -1.9, 21.51], [-5.57, -2.78, 21.49], [-0.02, -0.36, 23.02], [-5.56, -3.58, 23.33], [-7.42, -3.05, 23.31], [-5.58, -1.87, 24.42], [-7.43, -1.34, 24.58], [-5.26, -4.57, 25.24], [-3.73, -7.68, 6.71], [-5.6, -7.08, 6.59], [-3.73, -9.27, 7.81], [-5.6, -6.17, 8.28], [-3.73, -6.63, 8.44], [-5.6, -7.93, 9.62], [-3.73, -8.44, 9.68], [-5.6, -5.31, 10.13], [-5.6, -6.76, 11.49], [-3.73, -7.59, 11.49], [-5.6, -5.31, 12.85], [-3.73, -8.41, 13.31], [-5.6, -7.9, 13.36], [-3.73, -6.66, 14.6], [-5.6, -6.15, 14.65], [-3.73, -9.25, 15.11], [-3.73, -7.8, 16.47], [-5.6, -6.97, 16.47], [-3.73, -9.25, 17.83], [-5.6, -6.15, 18.3], [-3.73, -6.66, 18.34], [-5.6, -7.9, 19.59], [-3.73, -8.41, 19.63], [-5.6, -5.31, 20.1], [-5.59, -6.7, 21.48], [-3.77, -7.6, 21.42], [-5.86, -5.31, 22.91], [-3.8, -8.45, 23.26], [-5.66, -7.97, 23.23], [-3.83, -6.62, 24.12], [-5.55, -6.28, 24.64], [-4.0, -9.29, 25.02], [-5.39, -2.82, 45.26], [-2.67, -1.95, 44.6], [-6.49, -5.44, 44.57], [-4.45, -6.37, 44.3], [-0.75, -6.22, 44.12], [-2.43, -3.68, 43.66], [-6.01, -3.84, 43.92], [-4.14, -4.61, 43.7], [-0.33, -3.18, 43.51], [-5.01, -2.3, 42.74], [-1.48, -5.26, 42.53], [-6.22, -4.45, 41.85], [-2.41, -2.96, 41.73], [-0.45, -3.78, 41.53], [-4.24, -3.74, 41.44], [-5.78, -6.22, 41.11], [-2.03, -6.17, 40.99], [-0.12, -2.13, 40.78], [-3.74, -5.49, 40.7], [-1.07, -4.67, 39.98], [-4.9, -2.83, 39.78], [-2.25, -1.99, 39.07], [-5.86, -5.36, 39.03], [-3.96, -6.18, 38.76], [-0.2, -6.15, 38.69], [-1.79, -3.76, 38.31], [-5.5, -3.73, 38.25], [-3.6, -4.55, 37.97], [-7.2, -3.07, 37.93], [-4.56, -2.23, 37.22], [-0.9, -5.26, 37.01], [-5.71, -4.42, 36.3], [-1.85, -2.94, 36.26], [-7.42, -3.76, 35.99], [-3.66, -3.73, 35.92], [-5.25, -6.19, 35.54], [-1.49, -6.16, 35.48], [-7.05, -2.13, 35.21], [-3.2, -5.5, 35.16], [-0.55, -4.66, 34.45], [-4.35, -2.83, 34.24], [-1.7, -1.99, 33.53], [-5.31, -5.36, 33.49], [-3.41, -6.18, 33.22], [-7.11, -6.15, 33.15], [-1.24, -3.76, 32.78], [-4.94, -3.73, 32.71], [-3.05, -4.55, 32.44], [-6.65, -3.07, 32.39], [-4.01, -2.24, 31.7], [-0.33, -5.24, 31.49], [-5.16, -4.4, 30.76], [-1.36, -2.94, 30.72], [-6.88, -3.73, 30.45], [-3.17, -3.68, 30.29], [-4.66, -6.17, 30.05], [-0.9, -6.16, 29.98], [-6.6, -2.07, 29.7], [-2.62, -5.5, 29.7], [-7.46, -4.64, 28.94], [-4.09, -2.72, 28.73], [-1.28, -1.97, 28.04], [-4.8, -5.28, 27.95], [-2.83, -6.03, 27.76], [-6.45, -6.33, 27.79], [-0.79, -3.73, 27.24], [-4.74, -3.67, 27.04], [-2.62, -4.35, 27.23], [-6.44, -2.98, 26.93], [-3.72, -2.21, 26.25], [-5.39, -7.67, 45.26], [-2.67, -6.81, 44.6], [-6.49, -0.59, 44.57], [-4.45, -1.52, 44.3], [-0.75, -1.37, 44.12], [-2.43, -8.53, 43.66], [-6.01, -8.69, 43.92], [-4.14, -9.47, 43.7], [-0.33, -8.03, 43.51], [-5.01, -7.15, 42.74], [-1.48, -0.4, 42.53], [-6.22, -9.3, 41.85], [-2.41, -7.82, 41.73], [-0.45, -8.63, 41.53], [-4.24, -8.59, 41.44], [-5.78, -1.37, 41.11], [-2.03, -1.31, 40.99], [-0.12, -6.99, 40.78], [-3.74, -0.64, 40.7], [-1.07, -9.52, 39.98], [-4.9, -7.68, 39.78], [-2.25, -6.84, 39.07], [-5.86, -0.51, 39.03], [-3.96, -1.33, 38.76], [-0.2, -1.3, 38.69], [-1.79, -8.62, 38.31], [-5.5, -8.59, 38.25], [-3.6, -9.4, 37.97], [-7.2, -7.93, 37.93], [-4.56, -7.09, 37.22], [-0.9, -0.4, 37.01], [-5.71, -9.27, 36.3], [-1.85, -7.79, 36.26], [-7.42, -8.61, 35.99], [-3.66, -8.58, 35.92], [-5.25, -1.34, 35.54], [-1.49, -1.31, 35.48], [-7.05, -6.98, 35.21], [-3.2, -0.65, 35.16], [-0.55, -9.51, 34.45], [-4.35, -7.68, 34.24], [-1.7, -6.84, 33.53], [-5.31, -0.51, 33.49], [-3.41, -1.33, 33.22], [-7.11, -1.3, 33.15], [-1.24, -8.62, 32.78], [-4.94, -8.59, 32.71], [-3.05, -9.4, 32.44], [-6.65, -7.93, 32.39], [-3.99, -7.1, 31.68], [-0.37, -0.4, 31.47], [-5.17, -9.28, 30.75], [-1.31, -7.8, 30.7], [-6.88, -8.64, 30.44], [-3.15, -8.53, 30.29], [-4.79, -1.36, 30.1], [-1.0, -1.31, 29.95], [-6.44, -6.98, 29.72], [-2.74, -0.64, 29.67], [-0.03, -9.47, 28.89], [-3.79, -7.6, 28.57], [-0.95, -6.78, 28.0], [-4.88, -0.26, 27.74], [-3.0, -1.36, 27.79], [-6.62, -1.15, 27.62], [-0.81, -8.57, 27.18], [-4.17, -8.53, 26.91], [-2.49, -9.46, 27.06], [-5.55, -7.3, 26.31], [-2.65, -6.98, 26.18]], "largest_force_eV_per_A": 0.078}, "notes_on_the_results": {"warnings": ["ZnTiO₃'s bare levels, and so the dipole, are those of its partly filled plane, and may be far from a real surface's. So may the line-up, where the crystals hardly bond.", "The crystals have begun to react or mix, and the values include that. These atoms have lost at least half of their shortest bonds to their own crystal, and are bonded to the other: 1 O of MgTi₂O₅ (from Ti to Zn)."]}, "run_times": ["structure search with the learned potential PET-MAD and D3 (268 atoms): 1,077 s on 16 vCPUs (AMD EPYC).", "r²SCAN+rVV10 potentials and edges of a bulk crystal in our DFT code, 2 runs (10 to 16 atoms): 10 to 15 s each on 16 vCPUs (AMD EPYC, Intel Xeon).", "HSE06 band edges of a bulk crystal in our DFT code, 2 runs (10 to 16 atoms): 10 to 21 s each on 16 vCPUs (AMD EPYC, Intel Xeon).", "r²SCAN+rVV10 relaxation of a slab in our DFT code, 5 runs (128 to 268 atoms): 77 to 414 s each on 16 vCPUs (AMD EPYC, Intel Xeon).", "r²SCAN+rVV10 single point of a slab in our DFT code, 5 runs (128 to 268 atoms): 75 to 443 s each on 16 vCPUs (AMD EPYC, Intel Xeon)."]}